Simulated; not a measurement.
{"title": "Diffusion of Ag through WC, as an interstitial", "series": ["Ag in conducting carbides, between the sites", "Guests in WC, between the sites"], "method": "Plane-wave PAW DFT in our DFT code, in a neutral periodic cell of the ideal crystal, of fixed size, at 0 K, with no zero-point energy or spin–orbit coupling. The learned potential PET-OMat-S 1.0 proposed starting structures, and gives none of the values. r²SCAN relaxed them with quicker settings: a 2×2×2 k-mesh, a smearing of 0.2 eV, coarser grids, larger cores for a host's late metals, and plane waves that fade out around 390 eV. r²SCAN's energies are single points at those structures, on a 6×6×6 mesh (interpolated from a coarser one) with that cutoff at 450 eV and a search for lower electronic and magnetic states, and are extrapolated from a smearing of 0.1 eV to none. PBEsol, RPBE and optB86b-vdW gave single points on the coarse mesh, with spin only where r²SCAN has moments and with those structures stretched to each one's own lattice, and take r²SCAN's correction for the mesh. HSE06 did likewise at r²SCAN's lattice, for r²SCAN's lowest form and highest saddle alone, though a hybrid on so coarse a mesh is unreliable in a conductor.", "search": "The potential found 24 forms and tried 176 paths between them. r²SCAN then made 26 relaxations, screened the saddles that could matter by single points, and made 13 climbing-image elastic bands, from bent starts. No saddle's vibrations were calculated. The search lets the guest push out a host atom that stays near, but adds no other defect to the ideal crystal. This is diffusion through the perfect lattice, while in a real film grain boundaries are often much faster.", "definitions": "The migration barrier is the highest saddle of the lowest path found on which the guest can travel without end, over the defect's lowest form. The highest saddle over the guest's own element is the solution energy plus the barrier. The guest comes from face-centred cubic Ag. The host's formation energy takes its carbon from diamond. A relaxation volume is by how much the defect would swell the crystal at a fixed shape (which the bulk modulus also assumes), and directions are on the conventional cell's three axes.", "known_errors": "Interstitials' barriers in compounds haven't been checked against measurements. In tests, a final mesh 1.6 times as dense moved 9 barriers by 0.01 eV on average (0.4% of their size, and 0.03 eV at most), and 21 vacancies' formation energies by 0.03 eV on average (1.4% of their size, and 0.13 eV at most). Cells of twice the size moved 14 barriers by 0.09 eV on average (3.0% of their size, and 0.39 eV at most), and 12 vacancies' formation energies by 0.07 eV on average (2.3% of their size, and 0.29 eV at most). VASP in our DFT code's place moved 7 barriers by 0.01 eV on average (0.3% of their size, and 0.02 eV at most), and 4 vacancies' formation energies by 0.01 eV on average (0.3% of their size, and 0.02 eV at most). The search can miss a lower path or form. Of 53 routes that a test searched again, twice as hard and with other potentials, 4 ended with a saddle or a resting form over 0.1 eV lower, and 2 with one that much higher, by up to 23% of the barrier. ", "host": {"name": "WC", "structure": "WC type", "space_group": "P-6m2 (187)", "r²SCAN lattice constants, Å": [2.913, 2.913, 2.836], "r²SCAN bulk modulus, GPa": 404, "supercell": "128 sites, at least 11.34 Å from their images", "formation energy, eV per atom": {"r²SCAN": -0.23, "PBEsol": -0.25, "RPBE": -0.2, "optB86b-vdW": -0.25}, "r²SCAN mean Bader charges, e": {"W": 1.49, "C": -1.49}, "r²SCAN chemical potentials, in eV from the pure elements'": {"W-rich": {"W": 0.0, "C": -0.46}, "C-rich": {"W": -0.46, "C": 0.0}}}, "values": {"migration barrier, eV": {"r²SCAN": 1.84, "PBEsol": 1.82, "RPBE": 1.67, "optB86b-vdW": 1.74, "HSE06": 1.95}, "solution energy, eV": {"r²SCAN": 13.86, "PBEsol": 13.23, "RPBE": 13.37, "optB86b-vdW": 13.33}, "highest saddle over the guest's own element, eV": {"r²SCAN": 15.7, "PBEsol": 15.05, "RPBE": 15.04, "optB86b-vdW": 15.07}, "directions": "That barrier is for travel within the (0 0 1) plane or any equivalent.", "migration barrier in all three dimensions (an upper bound), eV": {"r²SCAN": 3.77, "PBEsol": 4.21, "RPBE": 3.76, "optB86b-vdW": 3.92}, "with the guest never resting on a host atom's site": {"lowest such form over the lowest of all, eV": {"r²SCAN": 0.1, "PBEsol": 0.38, "RPBE": 0.17, "optB86b-vdW": 0.25}, "migration barrier from that form, eV": {"r²SCAN": 3.88, "PBEsol": 4.25, "RPBE": 3.93, "optB86b-vdW": 4.04}}, "agreement": "r²SCAN, PBEsol, RPBE and optB86b-vdW put the migration barrier from 1.67 to 1.84 eV, a spread of 9% of r²SCAN's value."}, "rates": {"about": "Each is log₁₀ of a rate in s⁻¹, as ν exp(−E/kT) with that functional's energy. ν is 5.6 THz, the frequency in a sine-shaped well of the limiting hop's r²SCAN height, length and mass. That leaves out the entropy and the number of equivalent hops, which can add two or more decades, and an error of 0.1 eV is 0.75 decades at 400 °C.", "one interstitial's passages over the highest saddle": {"100 °C": {"r²SCAN": -12.1, "PBEsol": -11.9, "RPBE": -9.8, "optB86b-vdW": -10.7}, "400 °C": {"r²SCAN": -1.0, "PBEsol": -0.9, "RPBE": 0.3, "optB86b-vdW": -0.3}, "800 °C": {"r²SCAN": 4.1, "PBEsol": 4.2, "RPBE": 4.9, "optB86b-vdW": 4.6}}}, "the lowest form, in r²SCAN": {"form": "The guest is on a site of C, 0.19 Å from its centre. An atom of C (2.0 Å from the guest) lies off the sites, 1.55 Å from an atom of C.", "guest's nearest atoms' distances, Å": {"C": [2.02], "W": [2.34, 2.34, 2.42, 2.42, 2.48, 2.48]}, "guest's Bader charge, e": -0.41, "guest's Bader volume, Å³": 12.4, "guest's moment, μB": 0.0, "relaxation volume, Å³": 19.7, "atoms around the guest (x y z from it, Å)": "C 1.72 -1.07 0.00; W -1.58 0.75 1.56; W -1.58 0.75 -1.56; W 1.68 0.72 -1.58; W 1.68 0.72 1.58; W 0.05 -1.93 -1.55; W 0.05 -1.93 1.55; C -1.44 2.35 0.00; C 1.56 2.32 0.00; C 0.07 -0.17 -2.86; C 0.07 -0.17 2.86; C -2.90 -0.15 0.00; C -1.37 -2.69 0.00; C 3.03 -0.23 0.00; C 1.57 -2.64 0.00; W 0.07 3.17 -1.42; W 0.07 3.17 1.42"}, "the highest saddle, in r²SCAN": {"on a hop in which": "an atom of C moves 1.75 Å and the guest moves 1.51 Å", "guest's nearest atoms' distances, Å": {"C": [1.98, 2.15, 2.42], "W": [2.28, 2.28, 2.45, 2.45]}, "guest's Bader charge, e": -0.22, "guest's Bader volume, Å³": 12.1, "guest's moment, μB": 0.0, "relaxation volume, Å³": 21.3, "atoms around the guest (x y z from it, Å)": "C -1.37 -1.43 0.00; C 1.34 1.69 0.00; W 1.56 0.01 1.67; W 1.56 0.01 -1.67; C -1.77 1.65 0.00; W -1.90 -0.03 1.54; W -1.90 -0.03 -1.54; W -0.22 2.47 1.43; W -0.22 2.47 -1.43; C 2.78 -0.88 0.00; W -0.23 -2.57 1.43; W -0.23 -2.57 -1.43; C -0.21 -0.89 2.85; C -0.21 -0.89 -2.85; C -3.25 -0.91 0.00"}, "path": {"about": "Energies here are r²SCAN's with the quicker settings, over form A, which is the lowest with the final ones. These hops can be repeated without end, and each round advances the guest by 2.91 Å along [1 1 0] on average.", "forms": {"A": {"energy, eV": 0.0, "form": "The guest is on a site of C, 0.19 Å from its centre. An atom of C (2.0 Å from the guest) lies off the sites, 1.55 Å from an atom of C."}, "B": {"energy, eV": 0.12, "form": "The guest lies off the sites, 1.68 Å from the nearest."}}, "hops": [{"from": "A", "to": "B", "in which": "an atom of C moves 1.75 Å and the guest moves 1.51 Å", "top, eV": 1.8}, {"from": "B", "to": "A", "in which": "an atom of C moves 1.75 Å and the guest moves 1.51 Å", "top, eV": 1.8}]}, "run_times": ["r²SCAN relaxation of the perfect supercell, in our DFT code (128 atoms): 47 s on 16 vCPUs (AMD EPYC).", "r²SCAN single points at the full cutoff, on the fine mesh with a search for lower electronic states, and on the coarse mesh, in our DFT code, 6 runs (128 to 129 atoms): 471 to 557 s each on 16 vCPUs (AMD EPYC).", "single points in PBEsol, RPBE, optB86b-vdW, in our DFT code, 2 runs (128 to 129 atoms): 138 to 2,205 s each on 8 vCPUs (AMD EPYC, Intel Xeon).", "relaxations of a reference crystal or molecule in each functional, in our DFT code, 8 runs (1 to 8 atoms): 5 to 17 s each on 8 vCPUs (AMD EPYC, Intel Xeon).", "a search for forms and paths with the learned potential PET-OMat-S 1.0, which only proposes structures (129 atoms): 3,707 s on 8 vCPUs (AMD EPYC).", "a stretch of the search for the lowest path, which is many r²SCAN relaxations and elastic bands, in our DFT code, 4 runs (129 atoms): 2,579 to 3,993 s each on 16 vCPUs (AMD EPYC, Intel Xeon).", "single points in HSE06, in our DFT code (129 atoms): 1,670 s on 32 vCPUs (Intel Xeon)."]}